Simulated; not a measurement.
{"formula": "GdAcV2O8", "space_group": "I-4m2", "property": "refractive index and optical absorption", "method": {"name": "r²SCAN by independent particles, moved to HSE06's gap, without excitons, local fields, phonons or spin–orbit coupling", "program": "dft", "known_error": "We have no test on magnets, and in our tests on 54 other crystals with direct gaps over 1.2 eV, it missed the refractive index measured below the gap by 3% on average."}, "notes": ["In a magnet one shift for all transitions is crude, and those within an ion's own shell, which colour many such crystals, are missing. r²SCAN misplaces the f levels of Gd, so the transitions from or to them are unreliable.", "Spin–orbit coupling, which is left out, narrows the band gap by an estimated 0.06 eV, and may move the onsets by as much.", "The onsets share the error of HSE06's gap. In our tests on 35 oxides of early transition metals to which it gave over 4 eV, HSE06's gap was always wider than the measured one, mostly an edge of absorption, by 1.0 eV on average.", "The remaining notes are on the crystal's structure and ground state.", "In a wide-gap oxide of Ti, V, Nb, Ta, Mo or W, the gap in r²SCAN is typically 0 to 15% below the measured edge of absorption, by our tests.", "r²SCAN can choose the wrong magnetic order, or give one to a crystal that really has none."], "caution": "The crystal's structure or ground state is in some doubt; see the notes after the results.", "structure": {"cell": {"a": 7.44, "c": 6.522}, "sites": [["Gd", "2a", 0, 0, 0], ["Ac", "2c", 0, 0.5, 0.25], ["V", "2b", 0, 0, 0.5], ["V", "2d", 0, 0.5, 0.75], ["O", "8i", 0.172, 0, 0.6736], ["O", "8i", 0.3167, 0, 0.0902]], "relaxed_in": "r²SCAN", "starting_structure": "a guess, made by putting other elements into another crystal's structure, and relaxing or resizing it with learned potentials"}, "values": {"refractive_index_at_long_wavelengths": 2.0, "electronic_permittivity": 4.02, "refractive_index_at_589_nm": 2.05, "refractive_index_at_589_nm_by_polarisation": {"across c": 2.0, "along c": 2.17}, "birefringence_at_long_wavelengths": 0.158, "birefringence_at_589_nm": 0.172, "abbe_number": 28, "onset_of_direct_absorption_at_1_per_μm_eV": 4.8, "onset_above_band_gap_eV": 0.32, "onset_of_direct_absorption_at_10_per_μm_eV": 5.21, "direct_absorption_at_589_nm_per_μm": 0, "efficiency_of_an_ideal_solar_cell_0.5_μm_thick_by_direct_absorption_percent": 0.0}, "ground_state": {"method": "r²SCAN", "program": "dft", "energy_above_hull_meV_per_atom": 29, "magnetic_order": "ferromagnetic", "kind_of_order_is_decided_in_this_method": false}, "notes_on_the_results": {"notes": ["Every transition is moved up by 1.14 eV, which makes the least direct gap 4.57 eV, as in HSE06. The band gap in HSE06 is 4.47 eV, and without phonons nothing is absorbed between the two.", "The transition across r²SCAN's least direct gap, at Γ, is forbidden or nearly so: its Kane energy 2|p|²/m is under 0.01 eV. The first transition at that point whose mean Kane energy is 1 eV or more lies 0.39 eV higher.", "Some polarisation reaches 1 per μm at 4.72 eV, and at 4.93 eV all of them do, a spread of 0.21 eV. By axis, it is first reached at 4.72 eV across c and 4.93 eV along c.", "Up to 12 eV, the mean ε₂, smoothed by 0.1 eV, has peaks of 5.9 at 5.6 eV and 5.6 at 7.9 eV.", "The remaining notes are on the crystal's structure and ground state.", "The magnetic order is undecided, since the lowest states are too close to rank with confidence."]}, "run_times": {"this_property": ["HSE06 single point with band energies (12 atoms, 3×3×3 k-mesh, bands at 4 k-points, spin-polarised): 43 s on 16 vCPUs (Intel Xeon).", "r²SCAN single point with independent-particle optics, 2 runs (12 atoms, 256 k-points, spin-polarised): 1.7 min (1 k-point for the optics, 54 empty bands) and 11 min (73 empty bands, k·p interpolation between the k-points) on 4 vCPUs (Intel Xeon).", "Together these used 62 vCPU-minutes."]}}